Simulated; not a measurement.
{"series": "The cleavage of fcc Ir on (1 0 0), with H between sites", "what_changes": "the coverage", "about": "These values are gathered from the members' own records, and the series may have further members that aren't given here. A pair of members is compared in the methods that have both. The methods disagree on it if two put it in opposite orders, each by more than any stated margin, and it's otherwise too close to tell if one is within that margin. Signs are counted likewise. A percentage is null where the mean size is within the margin. Agreement between methods doesn't show that they're right.", "quantities": [{"quantity": "the change in the relaxed work of separation, in eV for each guest", "methods_and_checks": ["The work of separation is the energy to part the crystal at a cut, per unit area, and so is the sum of the two new faces' energies. The rigid one moves the two sides apart with no atom relaxed, and the traction is its slope with the opening. The relaxed work's change for each guest is the guest's energy on the new face less that in the crystal, which is the segregation energy in Rice and Wang's theory of embrittlement. A negative one weakens the crystal. The number of guests is fixed, as in a fast fracture, and every cell is neutral. r²SCAN relaxed a member in VASP 6.6.1 (a patched build), and any other functional is a single point on its structures, strained to its own lattice but for HSE06 and r²SCAN+rVV10. On the cases calculated so far, the main method passed its check against published measurements, most of them taken from abstracts or at second hand: against hydrogen's measured heats of adsorption on metals, less those of solution, the sign was right in 16 of 16. The size was off by 27% (0.19 eV) at the median of 16, and typically 1.3 times the measured one, and the order was right in 96% of the pairs whose measurements differ by over 30%."], "members": [{"member": "6.77 per nm²", "r2SCAN": -1.98, "PBEsol": -1.82, "RPBE": -1.79, "r2SCAN+rVV10": -1.98}, {"member": "13.54 per nm²", "r2SCAN": -1.89, "PBEsol": -1.86, "RPBE": -1.73, "r2SCAN+rVV10": -1.93}, {"member": "27.08 per nm²", "note": "The guests by themselves part the crystal by 2.4 Å, so the work is only what is left of it. A work under about 0.02 J/m², or a traction under about 0.5 GPa, is within its error of zero.", "r2SCAN": -1.45, "PBEsol": -1.51, "RPBE": -1.29, "r2SCAN+rVV10": -1.55}], "agreement": {"margin": 0.03, "all methods": {"on_each_member's_sign": {"agree": 3, "disagree": 0}, "on_each_pair's_order": {"agree": 2, "disagree": 1}}, "PBEsol against r2SCAN": {"on_each_member's_sign": {"agree": 3, "disagree": 0}, "on_each_pair's_order": {"agree": 2, "disagree": 1}, "mean_difference": 0.0433, "mean_absolute_difference_as_percent_of_the_mean_size": 4.7, "mean_absolute_difference_in_changes_between_members_as_percent_of_their_mean_size": 41.5}, "RPBE against r2SCAN": {"on_each_member's_sign": {"agree": 3, "disagree": 0}, "on_each_pair's_order": {"agree": 3, "disagree": 0}, "mean_difference": 0.17, "mean_absolute_difference_as_percent_of_the_mean_size": 9.6, "mean_absolute_difference_in_changes_between_members_as_percent_of_their_mean_size": 5.7}, "r2SCAN+rVV10 against r2SCAN": {"on_each_member's_sign": {"agree": 3, "disagree": 0}, "on_each_pair's_order": {"agree": 3, "disagree": 0}, "mean_difference": -0.0467, "mean_absolute_difference_as_percent_of_the_mean_size": 2.6, "mean_absolute_difference_in_changes_between_members_as_percent_of_their_mean_size": 18.9}}}, {"quantity": "the change in the peak of the rigid traction, in per cent", "methods_and_checks": ["The work of separation is the energy to part the crystal at a cut, per unit area, and so is the sum of the two new faces' energies. The rigid one moves the two sides apart with no atom relaxed, and the traction is its slope with the opening. The relaxed work's change for each guest is the guest's energy on the new face less that in the crystal, which is the segregation energy in Rice and Wang's theory of embrittlement. A negative one weakens the crystal. The number of guests is fixed, as in a fast fracture, and every cell is neutral. r²SCAN relaxed a member in VASP 6.6.1 (a patched build), and any other functional is a single point on its structures, strained to its own lattice but for HSE06 and r²SCAN+rVV10. On the cases calculated so far, the main method passed its check against published measurements, most of them taken from abstracts or at second hand: against hydrogen's measured heats of adsorption on metals, less those of solution, the sign was right in 16 of 16. The size was off by 27% (0.19 eV) at the median of 16, and typically 1.3 times the measured one, and the order was right in 96% of the pairs whose measurements differ by over 30%."], "members": [{"member": "6.77 per nm²", "r2SCAN": -18.4, "PBEsol": -16.6, "RPBE": -18.0, "r2SCAN+rVV10": -17.4}, {"member": "13.54 per nm²", "r2SCAN": -55.4, "PBEsol": -52.4, "RPBE": -55.2, "r2SCAN+rVV10": -53.3}, {"member": "27.08 per nm²", "note": "The guests by themselves part the crystal by 2.4 Å, so the work is only what is left of it. A work under about 0.02 J/m², or a traction under about 0.5 GPa, is within its error of zero.", "r2SCAN": -98.3, "PBEsol": -98.8, "RPBE": -102.4, "r2SCAN+rVV10": -95.2}], "agreement": {"margin": 1.0, "all methods": {"on_each_member's_sign": {"agree": 3, "disagree": 0}, "on_each_pair's_order": {"agree": 3, "disagree": 0}}, "PBEsol against r2SCAN": {"on_each_member's_sign": {"agree": 3, "disagree": 0}, "on_each_pair's_order": {"agree": 3, "disagree": 0}, "mean_difference": 1.43, "mean_absolute_difference_as_percent_of_the_mean_size": 3.1, "mean_absolute_difference_in_changes_between_members_as_percent_of_their_mean_size": 4.4}, "RPBE against r2SCAN": {"on_each_member's_sign": {"agree": 3, "disagree": 0}, "on_each_pair's_order": {"agree": 3, "disagree": 0}, "mean_difference": -1.17, "mean_absolute_difference_as_percent_of_the_mean_size": 2.7, "mean_absolute_difference_in_changes_between_members_as_percent_of_their_mean_size": 5.6}, "r2SCAN+rVV10 against r2SCAN": {"on_each_member's_sign": {"agree": 3, "disagree": 0}, "on_each_pair's_order": {"agree": 3, "disagree": 0}, "mean_difference": 2.07, "mean_absolute_difference_as_percent_of_the_mean_size": 3.6, "mean_absolute_difference_in_changes_between_members_as_percent_of_their_mean_size": 2.6}}}]}